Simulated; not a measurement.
{"material": "Fd-3m Ge(111) on I4/mmm Bi₂O₂Te(101)", "family": "junctions of semiconductors and insulators", "design": {"substrate": "Bi2O2Te", "film": "Ge", "fit": 1}, "method": "One abrupt interface between two stoichiometric slabs in vacuum, at 0 K, with the film strained to the substrate. Indices are on the axes of each space group's standard setting. Each crystal was relaxed beforehand in r²SCAN+rVV10 in VASP. The learned potential PET-MAD ranked its faces and endings, and with D3 chose the arrangement, and but for magnetic metals and some other magnets set the film's thinning and inner displacements and each slab's far face, which DFT holds as they are. r²SCAN+rVV10 in our DFT code (PAW, 480 eV, dipole correction) relaxed up to 6 Å on each side of the interface, and the same atoms of each slab alone, for up to three pairs of endings. The values are those of the pair with the highest work of separation less the cost of its two cuts, which is the potential's less what the bare slabs gain in DFT. Band edges are those of the unstrained bulk crystals in HSE06, plus any spin–orbit shift, lined up by the atoms' potentials in each slab's middle, and followed to the interface along any field there. The spin–orbit shifts of Bi₂O₂Te are HSE06's own, on that build. They're how far the whole zone's edges move, against the mean potential, when the coupling is turned on. The spin–orbit shifts of Ge are from r²SCAN in VASP. A bare slab's levels follow its field only until a band edge reaches the Fermi level, but the dipole follows it all the way, as the joined cell's levels do.", "check_against_measurements": {"summary": "The valence offsets were compared with published measurements on 103 pairs, whatever face was measured, and the conduction offsets on 40, many of them derived from measured gaps. They were 0.91 and 0.93 eV off (root mean square). Half of the valence offsets were within 0.38 eV, but 19 missed by over 1 eV, and the worst by 3.9 eV. Sorted afterwards, those with a face that is said to be made neutral by a partly filled plane, or with a warning of a field, did no better than predicting no change, and those with a gap of over 6 eV were about 1.2 eV off. The work and the dipole are unchecked. About a fifth of the library was added after this comparison: most of its magnets, ordered alloys and semimetals, every crystal of over 24 atoms, and those with Pr, Nd or a noble gas.", "properties": {"valence offset": {"bar": "missed, with a mean error in a change of 0.92 eV, against a bar of 0.35 and 1.76 for predicting no change", "least_change_taken_as_resolved": "0.95 eV"}, "conduction offset": {"bar": "missed, with a mean error in a change of 0.70 eV, against a bar of 0.35 and 1.42 for predicting no change", "least_change_taken_as_resolved": "0.95 eV"}}}, "known_limit": "Our DFT code often warns that a k-mesh, which is shifted off Γ, lacks the crystal's symmetry. For 107 bulk crystals with that warning, the HSE06 gaps were within 0.1 eV of VASP's. Its effect on the slabs is untested.", "warnings": ["Nothing tests how far the two crystals would react in time, or whether this interface could be grown. Other faces, endings or oxygen contents can give very different values."], "caution": "Some of these results are doubtful; see the notes after them.", "substrate": {"formula": "Bi2O2Te", "space_group": "I4/mmm", "lattice_lengths_A": [3.98, 3.98, 12.696], "face": "(101)", "cells_in_the_ending": 1, "outer_planes_before_relaxing": "Bi, O at 0.4 Å, Te at 1.3 Å, O at 2.3 Å", "on_the_relaxed_bare_face": "each element's outermost atom lies at a depth of 0.0 Å for Bi, 0.2 Å for O and 0.9 Å for Te", "hse06_gap_eV": 0.1, "r2scan_rvv10_gap_without_spin_orbit_coupling_eV": 0.18, "spin_orbit_coupling_included": true, "bare_ionisation_energy_eV": 4.17, "bare_electron_affinity_eV": 4.07}, "film": {"formula": "Ge", "space_group": "Fd-3m", "lattice_lengths_A": [5.658, 5.658, 5.658], "face": "(111)", "cells_in_the_ending": 1, "outer_planes_before_relaxing": "Ge, Ge at 0.8 Å", "note": "The lattice lengths are the unstrained crystal's, and the bare levels the strained film's.", "hse06_gap_eV": 0.67, "r2scan_rvv10_gap_without_spin_orbit_coupling_eV": 0.44, "spin_orbit_coupling_included": true, "bare_ionisation_energy_eV": 4.48, "bare_electron_affinity_eV": 3.81}, "fit": "4 cells of Ge(111) on 2 of Bi₂O₂Te(101), with [10-1] along [010], in 53.0 Å² and 120 atoms; the film is strained by −0.5% and −4.0% in the plane and +1.4% along its normal", "values": {"valence_offset_eV": null, "conduction_offset_eV": null, "work_of_separation_J_per_m2": 1.01, "shortest_distance_across_A": 1.82, "interface_dipole_eV": null, "alignment": null}, "standard_errors": {"valence_offset_eV": null, "conduction_offset_eV": null, "interface_dipole_eV": null}, "definitions": {"valence_offset_eV": "The film's valence edge less the substrate's.", "conduction_offset_eV": "The film's conduction edge less the substrate's.", "work_of_separation_J_per_m2": "The energy to part the interface into two relaxed slabs, with the film still strained.", "shortest_distance_across_A": "The shortest distance between an atom of the substrate and one of the film.", "interface_dipole_eV": "How far joining raises the film's levels against the substrate's, from where a common vacuum level puts them.", "standard_errors": "Rough allowances for tied endings, a field in a slab, charge in r²SCAN's bands or a semimetal's gap on the k-mesh. They aren't statistical, and leave out the method's own error."}, "search": ["the learned potential PET-MAD, with D3's dispersion, relaxed 32 placings, and has a work of separation of 1.03 J/m² for this one", "Bi₂O₂Te ends, before relaxing and in one cell of its face, in Bi, O at 0.4 Å, Te at 1.3 Å, O at 2.3 Å", "Ge ends, before relaxing and in one cell of its face, in Ge, Ge at 0.8 Å", "the far face of Ge, away from the interface, is capped with hydrogen, which the count of atoms includes"], "other_endings": [], "bonding": "shortest distance across 1.82 Å (Ge–O, the film's atom first); contacts within 1.17 times their covalent radii and 0.7 Å of both atoms' shortest: Ge–O 1.9 per nm² at 1.82 Å, Ge–Te 1.9 per nm² at 2.61 Å, Ge–Bi 3.8 per nm² at 2.81–2.86 Å", "structure": {"cell_A": [[3.98, 0.0, 0.0], [0.0, 13.305, 0.0], [0.0, 0.0, 60.48]], "symbols": "Bi O Te O Bi Bi O Te O Bi Bi O Te O Bi Bi O Te O Bi Bi O Te O Bi Bi O Te O Bi Bi O Te O Bi Bi O Te O Bi Bi O Te O Bi Bi O Te O Bi Bi O Te O Bi Bi O Te O Bi Ge Ge Ge Ge Ge Ge Ge Ge Ge Ge Ge Ge Ge Ge H Ge Ge Ge Ge Ge Ge Ge Ge Ge Ge Ge Ge Ge Ge H Ge Ge Ge Ge Ge Ge Ge Ge Ge Ge Ge Ge Ge Ge H Ge Ge Ge Ge Ge Ge Ge Ge Ge Ge Ge Ge Ge Ge H", "substrate_atoms": 60, "positions_from_the_learned_potential_A": [[3.97, 1.5, 7.11], [1.99, 2.65, 7.37], [0.0, 5.94, 8.04], [3.98, 2.26, 9.16], [1.99, 3.42, 9.39], [3.98, 0.48, 10.71], [1.99, 1.7, 11.02], [0.0, 4.76, 11.95], [0.0, 1.14, 12.9], [1.99, 2.31, 13.27], [1.99, 6.02, 14.43], [1.99, 0.54, 14.8], [0.0, 3.57, 15.75], [1.99, 6.6, 16.7], [1.99, 1.12, 17.07], [1.99, 4.83, 18.23], [0.0, 6.0, 18.6], [0.0, 2.38, 19.55], [1.99, 5.41, 20.5], [0.0, 6.58, 20.86], [1.99, 3.64, 22.03], [0.0, 4.81, 22.39], [0.0, 1.29, 23.6], [1.99, 4.25, 24.3], [3.98, 5.48, 24.68], [1.98, 2.67, 25.8], [3.98, 3.74, 26.17], [0.01, 0.47, 28.59], [2.0, 4.08, 29.53], [3.98, 5.21, 28.75], [1.98, 8.15, 7.11], [3.98, 9.3, 7.37], [1.99, 12.59, 8.04], [1.99, 8.91, 9.16], [3.98, 10.07, 9.39], [1.99, 7.13, 10.71], [0.0, 8.35, 11.02], [1.99, 11.41, 11.95], [1.99, 7.79, 12.9], [0.0, 8.96, 13.27], [3.98, 12.67, 14.43], [0.0, 7.19, 14.8], [1.99, 10.22, 15.75], [0.0, 13.25, 16.7], [0.0, 7.77, 17.07], [3.98, 11.48, 18.23], [1.99, 12.66, 18.6], [1.99, 9.03, 19.55], [0.0, 12.06, 20.5], [1.99, 13.23, 20.86], [3.98, 10.29, 22.03], [1.99, 11.47, 22.39], [1.98, 7.83, 23.27], [3.98, 10.99, 24.24], [1.99, 12.02, 24.55], [3.98, 9.2, 25.88], [1.99, 10.28, 25.89], [1.99, 6.78, 27.09], [3.98, 10.1, 27.82], [1.98, 11.19, 28.24], [0.0, 2.73, 51.83], [1.99, 3.81, 51.01], [1.99, 3.82, 48.56], [1.99, 1.57, 47.7], [1.99, 1.57, 45.25], [0.0, 2.65, 44.39], [0.0, 2.68, 41.94], [1.99, 3.76, 41.08], [1.99, 3.78, 38.63], [1.99, 1.54, 37.77], [1.99, 1.53, 35.33], [0.0, 2.62, 34.46], [0.0, 2.61, 32.03], [1.99, 3.78, 31.31], [0.0, 2.73, 53.37], [1.99, 6.06, 51.83], [0.0, 7.14, 51.01], [0.0, 7.15, 48.56], [0.0, 4.9, 47.7], [0.0, 4.89, 45.25], [1.99, 5.98, 44.39], [1.99, 6.0, 41.94], [0.0, 7.09, 41.08], [0.0, 7.11, 38.63], [0.0, 4.87, 37.77], [0.0, 4.86, 35.35], [1.99, 5.97, 34.57], [1.99, 6.03, 32.17], [0.0, 6.89, 31.07], [1.99, 6.06, 53.37], [0.0, 9.38, 51.83], [1.99, 10.46, 51.01], [1.99, 10.47, 48.56], [1.99, 8.23, 47.7], [1.99, 8.22, 45.25], [0.0, 9.3, 44.39], [0.0, 9.33, 41.94], [1.99, 10.41, 41.08], [1.99, 10.44, 38.63], [1.99, 8.2, 37.77], [1.99, 8.24, 35.31], [0.0, 9.26, 34.32], [0.0, 9.23, 31.79], [1.99, 10.36, 30.95], [0.0, 9.39, 53.37], [1.99, 12.71, 51.83], [0.0, 0.48, 51.01], [0.0, 0.49, 48.56], [0.0, 11.55, 47.7], [0.0, 11.55, 45.25], [1.99, 12.63, 44.39], [1.99, 12.65, 41.94], [0.0, 0.43, 41.08], [0.0, 0.46, 38.63], [0.0, 11.52, 37.77], [0.0, 11.48, 35.3], [1.99, 12.58, 34.45], [2.0, 12.53, 32.0], [0.01, 0.38, 31.18], [1.99, 12.71, 53.37]], "relaxed_positions_A": [[3.97, 1.5, 7.11], [1.99, 2.65, 7.37], [0.0, 5.94, 8.04], [3.98, 2.26, 9.16], [1.99, 3.42, 9.39], [3.98, 0.48, 10.71], [1.99, 1.7, 11.02], [0.0, 4.76, 11.95], [0.0, 1.14, 12.9], [1.99, 2.31, 13.27], [1.99, 6.02, 14.43], [1.99, 0.54, 14.8], [0.0, 3.57, 15.75], [1.99, 6.6, 16.7], [1.99, 1.12, 17.07], [1.99, 4.83, 18.23], [0.0, 6.0, 18.6], [0.0, 2.38, 19.55], [1.99, 5.41, 20.5], [0.0, 6.58, 20.86], [1.99, 3.64, 22.03], [0.0, 4.81, 22.39], [0.0, 1.29, 23.55], [1.99, 4.24, 24.29], [3.98, 5.48, 24.69], [1.99, 2.66, 25.78], [3.98, 3.71, 26.14], [-0.0, 0.43, 28.6], [1.99, 4.11, 29.55], [3.98, 5.18, 28.82], [1.98, 8.15, 7.11], [3.98, 9.3, 7.37], [1.99, 12.59, 8.04], [1.99, 8.91, 9.16], [3.98, 10.07, 9.39], [1.99, 7.13, 10.71], [0.0, 8.35, 11.02], [1.99, 11.41, 11.95], [1.99, 7.79, 12.9], [0.0, 8.96, 13.27], [3.98, 12.67, 14.43], [0.0, 7.19, 14.8], [1.99, 10.22, 15.75], [0.0, 13.25, 16.7], [0.0, 7.77, 17.07], [3.98, 11.48, 18.23], [1.99, 12.66, 18.6], [1.99, 9.03, 19.55], [0.0, 12.06, 20.5], [1.99, 13.23, 20.86], [3.98, 10.29, 22.03], [1.99, 11.47, 22.39], [1.99, 7.81, 23.22], [3.98, 11.0, 24.2], [1.99, 11.98, 24.57], [3.98, 9.16, 25.94], [1.99, 10.23, 25.83], [1.99, 6.77, 27.09], [3.98, 10.07, 27.85], [1.99, 11.22, 28.29], [0.0, 2.74, 51.81], [1.99, 3.82, 50.99], [1.99, 3.83, 48.54], [1.99, 1.59, 47.68], [1.99, 1.58, 45.23], [0.0, 2.67, 44.37], [0.0, 2.69, 41.92], [1.99, 3.77, 41.06], [1.99, 3.8, 38.61], [1.99, 1.56, 37.75], [1.99, 1.55, 35.32], [0.0, 2.64, 34.47], [0.0, 2.63, 32.03], [1.99, 3.8, 31.35], [0.0, 2.75, 53.35], [1.99, 6.07, 51.81], [0.0, 7.15, 50.99], [0.0, 7.16, 48.54], [0.0, 4.92, 47.68], [0.0, 4.91, 45.23], [1.99, 5.99, 44.37], [1.99, 6.02, 41.92], [0.0, 7.1, 41.06], [0.0, 7.13, 38.61], [0.0, 4.88, 37.75], [0.0, 4.87, 35.34], [1.99, 5.99, 34.57], [1.99, 6.04, 32.18], [0.0, 6.91, 31.09], [1.99, 6.07, 53.35], [0.0, 9.4, 51.81], [1.99, 10.48, 50.99], [1.99, 10.49, 48.54], [1.99, 8.24, 47.68], [1.99, 8.23, 45.23], [0.0, 9.32, 44.37], [0.0, 9.34, 41.92], [1.99, 10.43, 41.06], [1.99, 10.45, 38.61], [1.99, 8.21, 37.75], [1.99, 8.26, 35.29], [0.0, 9.27, 34.3], [0.0, 9.25, 31.77], [1.99, 10.4, 30.98], [0.0, 9.4, 53.35], [1.99, 12.72, 51.81], [0.0, 0.5, 50.99], [0.0, 0.51, 48.54], [0.0, 11.57, 47.68], [0.0, 11.56, 45.23], [1.99, 12.64, 44.37], [1.99, 12.67, 41.92], [0.0, 0.45, 41.06], [0.0, 0.47, 38.61], [0.0, 11.54, 37.75], [0.0, 11.49, 35.28], [1.99, 12.61, 34.47], [1.99, 12.57, 32.03], [0.0, 0.39, 31.21], [1.99, 12.73, 53.35]], "largest_force_eV_per_A": 0.029}, "notes_on_the_results": {"warnings": ["Spin–orbit coupling may close or invert Bi₂O₂Te's gap, so its edges may be out by a few tenths of an eV.", "The joined cell has rearranged, moving an atom of O in Bi₂O₂Te by 1.8 Å, and another search could end elsewhere.", "Alone, the slab of Ge has rearranged, moving an atom of Ge by 1.4 Å. Its bare levels are that slab's, and the work is measured against it.", "The comparison with measurements had no search of the whole zone, and took every spin–orbit shift from r²SCAN, so it doesn't test how the edges of Bi₂O₂Te are found here."], "why_null": "Values of valence_offset_eV, conduction_offset_eV, interface_dipole_eV and alignment that aren't known to be sound are left out."}, "run_times": ["structure search with the learned potential PET-MAD and D3 (120 atoms): 174 s on 16 vCPUs (AMD EPYC).", "r²SCAN+rVV10 potentials and edges of a bulk crystal in our DFT code, 2 runs (2 to 5 atoms): 3 to 5 s each on 16 vCPUs (AMD EPYC, Intel Xeon).", "HSE06 band edges of a bulk crystal in our DFT code, 2 runs (2 to 5 atoms): 4 to 6 s each on 16 vCPUs (AMD EPYC).", "r²SCAN+rVV10 relaxation of a slab in our DFT code, 3 runs (60 to 120 atoms): 65 to 974 s each on 16 vCPUs (AMD EPYC, Intel Xeon).", "r²SCAN+rVV10 single point of a slab in our DFT code, 3 runs (60 to 120 atoms): 33 to 173 s each on 16 vCPUs (AMD EPYC, Intel Xeon).", "HSE06 band edges of Bi₂O₂Te, at listed points and over the zone, in our DFT code (5 atoms): 12 s on 16 vCPUs (AMD EPYC).", "HSE06 band edges of Bi₂O₂Te over the zone, without and with spin–orbit coupling, each started from r²SCAN, in our DFT code (5 atoms): 234 s on 16 vCPUs (Intel Xeon).", "HSE06 band edges of Ge, at listed points and over the zone, in our DFT code (2 atoms): 8 s on 16 vCPUs (AMD EPYC)."]}